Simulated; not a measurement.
{"material": "P4/mbm Nb₃B₂(100) on F-43m GaSb(110)", "family": "metals on semiconductors and insulators", "design": {"substrate": "GaSb", "film": "Nb3B2", "fit": 1}, "method": "One abrupt interface between two stoichiometric slabs in vacuum, at 0 K, with the film strained to the substrate. Indices are on the axes of each space group's standard setting. Each crystal was relaxed beforehand in r²SCAN+rVV10 in VASP. The learned potential PET-MAD ranked its faces and endings, and with D3 chose the arrangement, and but for magnetic metals and some other magnets set the film's thinning and inner displacements and each slab's far face, which DFT holds as they are. r²SCAN+rVV10 in our DFT code (PAW, 480 eV, dipole correction) relaxed up to 6 Å on each side of the interface, and the same atoms of each slab alone, for up to three pairs of endings. The values are those of the pair with the highest work of separation less the cost of its two cuts, which is the potential's less what the bare slabs gain in DFT. Band edges are those of the unstrained bulk crystals in HSE06, plus any spin–orbit shift from r²SCAN in VASP, lined up by the atoms' potentials in each slab's middle, and followed to the interface along any field there.", "check_against_measurements": {"summary": "The barriers were compared with published measurements on 249 pairs, whatever face was measured and with a pair's two barriers related by its measured gap, and were 0.45 eV off for electrons and 0.53 for holes (root mean square), with the largest misses on wide gaps. Their differences between two substrates under one metal beat predicting none, though for electrons only narrowly without the gaps of over 5 eV, but those between two metals on one substrate didn't: they were 0.44 eV off against 0.38, though 70% of those measured at 0.2 eV or more had the right sign. The works were compared with those of 62 pairs, mostly from liquid drops on ceramics or glass and then raised by 28% (the median by which the solid metals' calculated surface energies exceed their liquids' measured surface tensions), and were 0.76 J/m² too high on average, most of all on nitrides, SiC and diamond, and their differences were worse than predicting none (1.04 against 0.54 J/m²). The dipole is unchecked. Where two metals' barriers were calculated to differ by 0.65 eV or more, the measured difference was typically a third of that, so a ranking of metals is the calculation's, and may not hold in real contacts. The 25 electron barriers that were calculated at 0.6 eV or less, with 1.5 eV or more for holes, were 0.5 eV too low on average. About a fifth of the library was added after this comparison: most of its magnets, ordered alloys and semimetals, every crystal of over 24 atoms, and those with Pr, Nd or a noble gas. Eleven electron barriers with those metals, seven of them Cr's, were then 0.77 eV off, or 0.43 without Cr on BN, which was 2.2 eV too low. Three more were stopped unfinished.", "properties": {"electron barrier": {"bar": "missed, with an error in a change of substrate of 0.63 eV, against a bar of 0.40 and 1.31 for predicting no change", "least_change_taken_as_resolved": "0.65 eV"}, "hole barrier": {"bar": "missed, with an error in a change of substrate of 0.80 eV, against a bar of 0.40 and 1.71 for predicting no change", "least_change_taken_as_resolved": "0.8 eV"}}, "failed": {"a barrier's change between two metals on one substrate": "an error of 0.44 eV, against a bar of 0.40 and 0.38 for predicting no change", "work of separation": "an error in a change of 1.04 J/m², against a bar of 0.45 and 0.54 for predicting no change"}}, "known_limit": "Against measurements of liquid metals on crystals with a gap, this method's works of separation did worse than predicting no change. They are those of ideal, clean faces, and can be many times the measured ones, above all on diamond, SiC and nitrides. Our DFT code often warns that a k-mesh, which is shifted off Γ, lacks the crystal's symmetry. For 107 bulk crystals with that warning, the HSE06 gaps were within 0.1 eV of VASP's. Its effect on the slabs is untested.", "warnings": ["Nothing tests how far the two crystals would react in time, or whether this interface could be grown. Other faces, endings or oxygen contents can give very different values."], "substrate": {"formula": "GaSb", "space_group": "F-43m", "lattice_lengths_A": [6.11, 6.11, 6.11], "face": "(110)", "cells_in_the_ending": 1, "outer_planes_before_relaxing": "GaSb, GaSb at 2.2 Å", "on_the_relaxed_bare_face": "each element's outermost atom lies at a depth of 0.0 Å for Sb and 0.8 Å for Ga", "hse06_gap_eV": 0.61, "r2scan_rvv10_gap_without_spin_orbit_coupling_eV": 0.49, "spin_orbit_coupling_included": true, "bare_ionisation_energy_eV": 4.56, "bare_electron_affinity_eV": 3.95}, "film": {"formula": "Nb3B2", "space_group": "P4/mbm", "lattice_lengths_A": [6.195, 6.195, 3.289], "face": "(100)", "cells_in_the_ending": 1, "outer_planes_before_relaxing": "Nb, B at 0.5 Å, Nb at 1.1 Å, B at 1.8 Å", "on_the_relaxed_bare_face": "each element's outermost atom lies at a depth of 0.0 Å for Nb and 0.5 Å for B", "note": "The lattice lengths are the unstrained crystal's, and the bare levels the strained film's.", "bare_work_function_eV": 3.95}, "fit": "4 cells of Nb₃B₂(100) on 3 of GaSb(110), with [010] along [001], in 79.2 Å² and 146 atoms; the film is strained by −1.4% and −1.5% in the plane and +0.8% along its normal", "values": {"electron_barrier_eV": 0.31, "hole_barrier_eV": 0.3, "work_of_separation_J_per_m2": 2.51, "shortest_distance_across_A": 2.1, "interface_dipole_eV": -0.31}, "standard_errors": {}, "definitions": {"electron_barrier_eV": "The substrate's conduction edge less the Fermi level.", "hole_barrier_eV": "The Fermi level less the substrate's valence edge.", "work_of_separation_J_per_m2": "The energy to part the interface into two relaxed slabs, with the film still strained.", "shortest_distance_across_A": "The shortest distance between an atom of the substrate and one of the film.", "interface_dipole_eV": "How far joining raises the film's levels against the substrate's, from where a common vacuum level puts them."}, "search": ["the learned potential PET-MAD, with D3's dispersion, relaxed 48 placings of 3 pairs of endings, and has a work of separation of 2.55 J/m² for this one", "GaSb ends, before relaxing and in one cell of its face, in GaSb, GaSb at 2.2 Å", "Nb₃B₂ ends, before relaxing and in one cell of its face, in Nb, B at 0.5 Å, Nb at 1.1 Å, B at 1.8 Å"], "other_endings": ["in the same DFT with Nb₃B₂ ending in Nb, B at 0.7 Å, Nb at 1.1 Å, Nb at 2.0 Å, which ranks 0.31 J/m² behind: electron barrier 0.23 eV, hole barrier 0.39 eV, dipole −0.71 eV and work of separation 2.54 J/m², with a bare work function of 3.46 eV for Nb₃B₂ and B–Ga nearest across (its joined cell's furthest atom, of Sb, moved 1.44 Å; less sure, for charge in r²SCAN's own bands and a rearranged joined cell)", "in the same DFT with Nb₃B₂ ending in B, Nb at 0.5 Å, Nb at 1.3 Å, B at 1.8 Å, which ranks 0.71 J/m² behind: electron barrier 0.60 eV, hole barrier 0.02 eV, dipole −0.02 eV and work of separation 2.12 J/m², with a bare work function of 4.52 eV for Nb₃B₂ and B–Sb nearest across (its joined cell's furthest atom, of Ga, moved 1.68 Å; less sure, for a rearranged joined cell and the start of a reaction or of mixing)"], "bonding": "shortest distance across 2.10 Å (B–Ga, the film's atom first); contacts within 1.17 times their covalent radii and 0.7 Å of both atoms' shortest: B–Ga 6.3 per nm² at 2.10–2.37 Å, Nb–Ga 8.8 per nm² at 2.71–2.82 Å, Nb–Sb 11.4 per nm² at 2.83–3.21 Å", "structure": {"cell_A": [[0.0, 6.11, 0.0], [-12.961, 0.0, 0.0], [0.0, 0.0, 48.0]], "symbols": "Ga Sb Ga Sb Ga Sb Ga Sb Ga Sb Ga Sb Ga Sb Ga Sb Ga Sb Ga Sb Ga Sb Ga Sb Ga Sb Ga Sb Ga Sb Ga Sb Ga Sb Ga Sb Ga Sb Ga Sb Ga Sb Ga Sb Ga Sb Ga Sb Ga Sb Ga Sb Ga Sb Ga Sb Ga Sb Ga Sb Ga Sb Ga Sb Ga Sb Nb B Nb B Nb Nb B Nb B Nb Nb B Nb B Nb Nb B Nb B Nb Nb B Nb B Nb Nb B Nb B Nb Nb B Nb B Nb Nb B Nb B Nb Nb B Nb B Nb Nb B Nb B Nb Nb B Nb B Nb Nb B Nb B Nb Nb B Nb B Nb Nb B Nb B Nb Nb B Nb B Nb Nb B Nb B Nb", "substrate_atoms": 66, "positions_from_the_learned_potential_A": [[-4.33, 0.46, 7.51], [-6.49, 1.74, 6.73], [-6.48, 3.03, 9.07], [-4.32, 4.57, 9.2], [-8.64, 0.01, 11.34], [-6.48, 1.55, 11.3], [-6.48, 3.05, 13.49], [-8.64, 4.58, 13.49], [-8.64, 0.0, 15.65], [-6.48, 1.53, 15.65], [-6.48, 3.05, 17.81], [-8.64, 4.58, 17.81], [-8.64, 0.0, 19.97], [-6.48, 1.53, 19.97], [-6.48, 3.05, 22.13], [-8.64, 4.58, 22.13], [-8.66, 6.08, 24.33], [-6.48, 1.49, 24.2], [-6.49, 3.28, 26.09], [-8.65, 4.65, 26.64], [-8.25, 5.79, 29.2], [-6.5, 1.55, 28.05], [-0.01, 0.46, 7.51], [-2.17, 1.74, 6.73], [-2.16, 3.03, 9.07], [-12.96, 4.57, 9.2], [-4.32, 0.01, 11.34], [-2.16, 1.55, 11.3], [-2.16, 3.05, 13.49], [-4.32, 4.58, 13.49], [-4.32, 0.0, 15.65], [-2.16, 1.53, 15.65], [-2.16, 3.05, 17.81], [-4.32, 4.58, 17.81], [-4.32, 0.0, 19.97], [-2.16, 1.53, 19.97], [-2.16, 3.05, 22.13], [-4.32, 4.58, 22.13], [-4.3, 6.08, 24.33], [-2.2, 1.54, 24.3], [-2.23, 3.0, 26.51], [-4.33, 4.65, 26.65], [-4.74, 5.8, 29.2], [-2.14, 1.03, 28.33], [-8.65, 0.46, 7.51], [-10.81, 1.74, 6.73], [-10.8, 3.03, 9.07], [-8.64, 4.57, 9.2], [-12.96, 0.01, 11.34], [-10.8, 1.55, 11.3], [-10.8, 3.05, 13.49], [0.0, 4.58, 13.49], [0.0, 0.0, 15.65], [-10.8, 1.53, 15.65], [-10.8, 3.05, 17.81], [0.0, 4.58, 17.81], [0.0, 0.0, 19.97], [-10.8, 1.53, 19.97], [-10.8, 3.05, 22.13], [0.0, 4.58, 22.13], [-0.0, 0.05, 24.25], [-10.77, 1.53, 24.29], [-10.74, 2.99, 26.51], [-0.0, 4.37, 26.23], [-0.01, 5.46, 28.55], [-10.85, 1.04, 28.33], [-4.88, 0.2, 41.27], [-3.26, 1.69, 40.76], [-3.26, 4.17, 40.45], [-3.26, 0.4, 39.58], [-4.88, 2.21, 39.15], [-4.88, 5.27, 38.3], [-3.26, 3.54, 37.85], [-3.26, 1.12, 37.18], [-3.26, 4.83, 36.54], [-4.88, 3.08, 36.09], [-4.88, 0.03, 35.19], [-3.25, 1.77, 34.73], [-3.26, 4.17, 34.1], [-3.26, 0.49, 33.43], [-4.88, 2.2, 32.97], [-4.9, 5.25, 32.14], [-3.27, 3.48, 31.68], [-3.25, 1.13, 30.91], [-3.28, 4.78, 30.53], [-4.87, 3.14, 29.93], [-8.12, 0.2, 41.27], [-6.5, 1.69, 40.76], [-6.5, 4.17, 40.45], [-6.5, 0.4, 39.58], [-8.12, 2.21, 39.15], [-8.12, 5.27, 38.3], [-6.5, 3.54, 37.85], [-6.5, 1.12, 37.18], [-6.5, 4.83, 36.54], [-8.12, 3.08, 36.09], [-8.12, 0.03, 35.19], [-6.5, 1.77, 34.74], [-6.5, 4.17, 34.1], [-6.5, 0.48, 33.43], [-8.12, 2.2, 32.97], [-8.1, 5.25, 32.14], [-6.5, 3.46, 31.64], [-6.5, 1.08, 30.9], [-6.5, 4.74, 30.41], [-8.12, 3.14, 29.93], [-11.36, 0.2, 41.27], [-9.74, 1.69, 40.76], [-9.74, 4.17, 40.45], [-9.74, 0.4, 39.58], [-11.36, 2.21, 39.15], [-11.36, 5.27, 38.3], [-9.74, 3.54, 37.85], [-9.74, 1.12, 37.18], [-9.74, 4.83, 36.54], [-11.36, 3.08, 36.09], [-11.36, 0.03, 35.19], [-9.74, 1.77, 34.73], [-9.74, 4.17, 34.1], [-9.74, 0.49, 33.43], [-11.36, 2.22, 32.96], [-11.34, 5.3, 32.13], [-9.73, 3.48, 31.69], [-9.75, 1.13, 30.91], [-9.72, 4.77, 30.53], [-11.34, 3.3, 29.96], [-1.64, 0.2, 41.27], [-0.02, 1.69, 40.76], [-0.02, 4.17, 40.45], [-0.02, 0.4, 39.58], [-1.64, 2.21, 39.15], [-1.64, 5.27, 38.3], [-0.02, 3.54, 37.85], [-0.02, 1.12, 37.18], [-0.02, 4.83, 36.54], [-1.64, 3.08, 36.09], [-1.64, 0.03, 35.19], [-0.02, 1.77, 34.72], [-0.02, 4.18, 34.09], [-0.02, 0.49, 33.42], [-1.63, 2.22, 32.96], [-1.65, 5.3, 32.13], [-0.02, 3.49, 31.65], [-0.02, 1.16, 30.65], [-0.02, 4.83, 30.55], [-1.66, 3.31, 29.96]], "relaxed_positions_A": [[-4.33, 0.46, 7.51], [-6.49, 1.74, 6.73], [-6.48, 3.03, 9.07], [-4.32, 4.57, 9.2], [-8.64, 0.01, 11.34], [-6.48, 1.55, 11.3], [-6.48, 3.05, 13.49], [-8.64, 4.58, 13.49], [-8.64, 0.0, 15.65], [-6.48, 1.53, 15.65], [-6.48, 3.05, 17.81], [-8.64, 4.58, 17.81], [-8.64, 0.0, 19.97], [-6.48, 1.53, 19.97], [-6.48, 3.05, 22.13], [-8.64, 4.58, 22.13], [-8.66, 6.08, 24.35], [-6.48, 1.47, 24.19], [-6.48, 3.28, 26.06], [-8.64, 4.65, 26.65], [-8.23, 5.79, 29.22], [-6.5, 1.56, 28.05], [-0.01, 0.46, 7.51], [-2.17, 1.74, 6.73], [-2.16, 3.03, 9.07], [-12.96, 4.57, 9.2], [-4.32, 0.01, 11.34], [-2.16, 1.55, 11.3], [-2.16, 3.05, 13.49], [-4.32, 4.58, 13.49], [-4.32, 0.0, 15.65], [-2.16, 1.53, 15.65], [-2.16, 3.05, 17.81], [-4.32, 4.58, 17.81], [-4.32, 0.0, 19.97], [-2.16, 1.53, 19.97], [-2.16, 3.05, 22.13], [-4.32, 4.58, 22.13], [-4.31, 6.08, 24.35], [-2.19, 1.52, 24.27], [-2.25, 2.99, 26.46], [-4.33, 4.65, 26.66], [-4.76, 5.79, 29.22], [-2.15, 1.08, 28.32], [-8.65, 0.46, 7.51], [-10.81, 1.74, 6.73], [-10.8, 3.03, 9.07], [-8.64, 4.57, 9.2], [-12.96, 0.01, 11.34], [-10.8, 1.55, 11.3], [-10.8, 3.05, 13.49], [0.0, 4.58, 13.49], [0.0, 0.0, 15.65], [-10.8, 1.53, 15.65], [-10.8, 3.05, 17.81], [0.0, 4.58, 17.81], [0.0, 0.0, 19.97], [-10.8, 1.53, 19.97], [-10.8, 3.05, 22.13], [0.0, 4.58, 22.13], [-0.0, 0.03, 24.28], [-10.78, 1.52, 24.27], [-10.72, 2.99, 26.46], [-0.01, 4.37, 26.27], [-0.01, 5.51, 28.57], [-10.84, 1.08, 28.32], [-4.88, 0.2, 41.3], [-3.26, 1.69, 40.79], [-3.25, 4.17, 40.48], [-3.26, 0.4, 39.61], [-4.87, 2.21, 39.18], [-4.87, 5.27, 38.33], [-3.26, 3.54, 37.88], [-3.26, 1.12, 37.21], [-3.25, 4.83, 36.57], [-4.88, 3.09, 36.12], [-4.88, 0.03, 35.22], [-3.25, 1.77, 34.75], [-3.26, 4.18, 34.13], [-3.27, 0.48, 33.45], [-4.88, 2.19, 32.99], [-4.9, 5.26, 32.12], [-3.27, 3.48, 31.73], [-3.23, 1.11, 30.94], [-3.28, 4.74, 30.51], [-4.87, 3.09, 29.96], [-8.12, 0.2, 41.3], [-6.5, 1.69, 40.79], [-6.49, 4.17, 40.48], [-6.5, 0.4, 39.61], [-8.11, 2.21, 39.18], [-8.11, 5.27, 38.33], [-6.5, 3.54, 37.88], [-6.5, 1.12, 37.21], [-6.5, 4.83, 36.57], [-8.12, 3.09, 36.12], [-8.12, 0.03, 35.22], [-6.5, 1.77, 34.76], [-6.5, 4.17, 34.12], [-6.5, 0.47, 33.45], [-8.11, 2.19, 32.99], [-8.1, 5.26, 32.13], [-6.5, 3.45, 31.66], [-6.5, 1.07, 30.94], [-6.5, 4.7, 30.39], [-8.12, 3.09, 29.96], [-11.36, 0.2, 41.3], [-9.74, 1.69, 40.79], [-9.74, 4.17, 40.48], [-9.74, 0.4, 39.61], [-11.36, 2.21, 39.18], [-11.35, 5.27, 38.33], [-9.74, 3.54, 37.88], [-9.74, 1.12, 37.21], [-9.74, 4.83, 36.57], [-11.36, 3.09, 36.12], [-11.36, 0.03, 35.22], [-9.74, 1.77, 34.75], [-9.73, 4.18, 34.13], [-9.73, 0.48, 33.45], [-11.36, 2.21, 32.97], [-11.34, 5.31, 32.15], [-9.72, 3.48, 31.73], [-9.76, 1.11, 30.94], [-9.71, 4.74, 30.51], [-11.33, 3.3, 30.02], [-1.64, 0.2, 41.3], [-0.02, 1.69, 40.79], [-0.01, 4.17, 40.48], [-0.02, 0.4, 39.61], [-1.63, 2.21, 39.18], [-1.63, 5.27, 38.33], [-0.02, 3.54, 37.88], [-0.02, 1.12, 37.21], [-0.01, 4.83, 36.57], [-1.64, 3.09, 36.12], [-1.64, 0.03, 35.22], [-0.02, 1.78, 34.74], [-0.02, 4.19, 34.11], [-0.02, 0.5, 33.44], [-1.63, 2.21, 32.97], [-1.65, 5.31, 32.15], [-0.02, 3.49, 31.69], [-0.01, 1.15, 30.71], [-0.01, 4.81, 30.55], [-1.66, 3.3, 30.01]], "largest_force_eV_per_A": 0.015}, "run_times": ["structure search with the learned potential PET-MAD and D3 (146 atoms): 314 s on 16 vCPUs (AMD EPYC).", "r²SCAN+rVV10 potentials and edges of a bulk crystal in our DFT code (2 atoms): 4 s on 16 vCPUs (AMD EPYC).", "HSE06 band edges of a bulk crystal in our DFT code (2 atoms): 8 s on 16 vCPUs (AMD EPYC).", "r²SCAN+rVV10 relaxation of a slab in our DFT code, 7 runs (66 to 146 atoms): 75 to 839 s each on 16 vCPUs (AMD EPYC, Intel Xeon).", "r²SCAN+rVV10 single point of a slab in our DFT code, 3 runs (146 atoms): 258 to 401 s each on 60 vCPUs (AMD EPYC).", "r²SCAN+rVV10 single point of a slab in our DFT code, 4 runs (66 to 80 atoms): 95 to 215 s each on 16 vCPUs (Intel Xeon)."]}